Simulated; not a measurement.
{"formula": "RaRu2O6", "space_group": "P-31m", "property": "magnetic ground state among collinear orders", "method": {"name": "r²SCAN", "program": "dft", "known_error": "On insulators without a U in our tests, it told rightly whether a magnet has a net moment or is an antiferromagnet in 124 of 135, missed measured ordered moments by 0.4 μB on average, and gave an order to 9 of 22 that really have none."}, "notes": ["The moments are spins alone, and a site's is that within a sphere whose radius is about 0.4 of its atom's shortest bond. That holds only a third to three quarters of a 4d or 5d ion's spin.", "The values with spin–orbit coupling rest on a further run, with no atom moved and the spins started along c. All the others leave it out.", "Nearly all the compounds of Ra from which the hull is built are copies of like elements' compounds, so a missing competing phase is likelier than usual.", "The magnetic orders were compared without spin–orbit coupling, which is strong on Ru, and can change which is lowest."], "caution": "Some of these results are doubtful; see the notes after them.", "structure": {"cell": {"a": 5.262, "c": 5.813}, "sites": [["Ra", "1a", 0, 0, 0], ["Ru", "2d", "1/3", "2/3", 0.5], ["O", "6k", 0.3873, 0, 0.3176]], "relaxed_in": "r²SCAN", "starting_structure": "a guess, made by putting other elements into another crystal's structure, with its cell estimated from like compounds, by learned potentials and a fit to DFT's volumes"}, "values": {"magnetic_order": "antiferromagnetic", "kind_of_order_is_decided_in_this_method": false, "net_moment_μB_per_formula_unit": 0.0, "site_moments_μB": {"Ru": [1.38, -1.38]}, "with_spin_orbit": {"sizes_of_spin_moments_μB": {"Ru": 1.37}}, "without_it_on_the_same_k_points": {"sizes_of_spin_moments_μB": {"Ru": 1.38}}, "list_of_orders": [{"order": "the ground state's order (spins opposed in all of the Ru–Ru pairs at 3.04 Å and none at 5.81 Å)", "energy_meV_per_magnetic_atom": -308}, {"order": "spins opposed in all of the Ru–Ru pairs at 3.04 Å and all at 5.81 Å", "energy_meV_per_magnetic_atom": -308}, {"order": "spins opposed in 2/3 of the Ru–Ru pairs at 3.04 Å and all at 5.81 Å", "energy_meV_per_magnetic_atom": -212}, {"order": "spins opposed in 1/3 of the Ru–Ru pairs at 3.04 Å and none at 5.81 Å", "energy_meV_per_magnetic_atom": -119}, {"order": "parallel spins", "energy_meV_per_magnetic_atom": 0}]}, "ground_state": {"method": "r²SCAN", "program": "dft", "energy_above_hull_meV_per_atom": 0}, "notes_on_the_results": {"notes": ["By their coarse meshes of k-points, the list's energies can be several meV off.", "The magnetic order is undecided, since the states that were compared may fill their orbitals differently. The values are for the one that ends lowest. Spins are opposed in all of the Ru–Ru pairs at 3.04 Å. The spins form alternating (100) layers, 1.5 to 3.0 Å apart.", "This is the lowest state found from 19 collinear starts. The list's distances and energies, per Ru, are from rougher runs with fewer k-points, on one structure close to the final one. With the two compared states relaxed and with the full k-points, this state lies 268 meV per Ru below parallel spins. The list leaves out further states, from +2.5 up. In the list, the state at 0 is a metal.", "Parallel spins weren't found with it split alike, so the difference between the two isn't a coupling of spins alone.", "Without a U, the gap in r²SCAN of a compound with moments on an open d shell can be several times too narrow."]}}